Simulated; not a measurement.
{"series": "Pairs of B on a site of Ga with a defect between the sites in wurtzite GaN, at the charge 0", "what_changes": "the partner", "about": "These values are gathered from the members' own records, and the series may have further members that aren't given here. A pair of members is compared in the methods that have both. The methods disagree on it if two put it in opposite orders, each by more than any stated margin, and it's otherwise too close to tell if one is within that margin. Signs are counted likewise. A percentage is null where the mean size is within the margin. Agreement between methods doesn't show that they're right.", "quantities": [{"quantity": "the relaxation volume, in Å³", "methods_and_checks": ["Plane-wave PAW DFT, from supercells' stresses, with each method on its own lattice. Against measurements, and as a share of their mean size, HSE06 missed the volumes of 12 dopants in Si, Ge, GaAs and diamond by 20% on average, the pressure shifts of 16 levels in Si, Ge, GaAs and InP by 19%, and the traceless dipoles of 6 defects in Si and diamond by 26%, with every clear sign right. Most of those levels' shifts are largely the band's own. No other host was checked, and so no oxide or nitride."], "members": [{"member": "an interstitial Be", "HSE06": 3.3, "DD-r²SCAN": 3.5, "r²SCAN": 3.7}, {"member": "an interstitial F", "HSE06": 0.7, "DD-r²SCAN": 0.8, "r²SCAN": 0.8}, {"member": "an interstitial Ga"}, {"member": "an interstitial N", "HSE06": -1.7, "DD-r²SCAN": -1.5, "r²SCAN": -1.4}]}]}